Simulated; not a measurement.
{"material": "F-43m TiPtSn(110) on C2/m Ga₄GeO₈(001)", "family": "junctions of semiconductors and insulators", "design": {"substrate": "Ga4GeO8", "film": "TiPtSn", "fit": 1}, "method": "One abrupt interface between two stoichiometric slabs in vacuum, at 0 K, with the film strained to the substrate. Indices are on the axes of each space group's standard setting. Each crystal was relaxed beforehand in r²SCAN+rVV10 in VASP. The learned potential PET-MAD ranked its faces and endings, and with D3 chose the arrangement, and but for magnetic metals and some other magnets set the film's thinning and inner displacements and each slab's far face, which DFT holds as they are. r²SCAN+rVV10 in our DFT code (PAW, 480 eV, dipole correction) relaxed up to 6 Å on each side of the interface, and the same atoms of each slab alone, for up to three pairs of endings. The values are those of the pair with the highest work of separation less the cost of its two cuts, which is the potential's less what the bare slabs gain in DFT. Band edges are those of the unstrained bulk crystals in HSE06, plus any spin–orbit shift from r²SCAN in VASP, lined up by the atoms' potentials in each slab's middle, and followed to the interface along any field there.", "check_against_measurements": {"summary": "The valence offsets were compared with published measurements on 103 pairs, whatever face was measured, and the conduction offsets on 40, many of them derived from measured gaps. They were 0.91 and 0.93 eV off (root mean square). Half of the valence offsets were within 0.38 eV, but 19 missed by over 1 eV, and the worst by 3.9 eV. Sorted afterwards, those with a face that is said to be made neutral by a partly filled plane, or with a warning of a field, did no better than predicting no change, and those with a gap of over 6 eV were about 1.2 eV off. The work and the dipole are unchecked. About a fifth of the library was added after this comparison: most of its magnets, ordered alloys and semimetals, every crystal of over 24 atoms, and those with Pr, Nd or a noble gas.", "properties": {"valence offset": {"bar": "missed, with a mean error in a change of 0.92 eV, against a bar of 0.35 and 1.76 for predicting no change", "least_change_taken_as_resolved": "0.95 eV"}, "conduction offset": {"bar": "missed, with a mean error in a change of 0.70 eV, against a bar of 0.35 and 1.42 for predicting no change", "least_change_taken_as_resolved": "0.95 eV"}}}, "known_limit": "Our DFT code often warns that a k-mesh, which is shifted off Γ, lacks the crystal's symmetry. For 107 bulk crystals with that warning, the HSE06 gaps were within 0.1 eV of VASP's. Its effect on the slabs is untested.", "warnings": ["Nothing tests how far the two crystals would react in time, or whether this interface could be grown. Other faces, endings or oxygen contents can give very different values."], "caution": "Some of these results are doubtful; see the notes after them.", "substrate": {"formula": "Ga4GeO8", "space_group": "C2/m", "lattice_lengths_A": [12.183, 3.007, 9.402], "face": "(001)", "cells_in_the_ending": 1, "outer_planes_before_relaxing": "O, Ga at 0.8 Å, GaO at 1.3 Å, O at 1.9 Å", "on_the_relaxed_bare_face": "each element's outermost atom lies at a depth of 0.0 Å for O, 0.9 Å for Ga and 3.5 Å for Ge", "hse06_gap_eV": 4.25, "r2scan_rvv10_gap_without_spin_orbit_coupling_eV": 3.02, "spin_orbit_coupling_included": true, "bare_ionisation_energy_eV": 9.16, "bare_electron_affinity_eV": 4.91}, "film": {"formula": "TiPtSn", "space_group": "F-43m", "lattice_lengths_A": [6.178, 6.178, 6.178], "face": "(110)", "cells_in_the_ending": 1, "outer_planes_before_relaxing": "TiPtSn, TiPtSn at 2.2 Å", "on_the_relaxed_bare_face": "each element's outermost atom lies at a depth of 0.0 Å for Sn, 0.4 Å for Pt and 0.4 Å for Ti", "note": "The lattice lengths are the unstrained crystal's, and the bare levels the strained film's.", "hse06_gap_eV": 1.21, "r2scan_rvv10_gap_without_spin_orbit_coupling_eV": 0.99, "spin_orbit_coupling_included": true, "bare_ionisation_energy_eV": 4.92, "bare_electron_affinity_eV": 3.72}, "fit": "2 cells of TiPtSn(110) on 3 of Ga₄GeO₈(001), with [1-12] along [1-30], in 55.0 Å² and 183 atoms; the film is strained by +3.2% and −1.4% in the plane and −0.5% along its normal", "values": {"valence_offset_eV": 3.27, "conduction_offset_eV": 0.22, "work_of_separation_J_per_m2": 2.51, "shortest_distance_across_A": 1.76, "interface_dipole_eV": -0.97, "alignment": "staggered (type II), with the lower conduction edge in Ga₄GeO₈ and the higher valence edge in TiPtSn"}, "standard_errors": {}, "definitions": {"valence_offset_eV": "The film's valence edge less the substrate's.", "conduction_offset_eV": "The film's conduction edge less the substrate's.", "work_of_separation_J_per_m2": "The energy to part the interface into two relaxed slabs, with the film still strained.", "shortest_distance_across_A": "The shortest distance between an atom of the substrate and one of the film.", "interface_dipole_eV": "How far joining raises the film's levels against the substrate's, from where a common vacuum level puts them."}, "search": ["the learned potential PET-MAD, with D3's dispersion, relaxed 32 placings, and has a work of separation of 2.59 J/m² for this one", "Ga₄GeO₈ ends, before relaxing and in one cell of its face, in O, Ga at 0.8 Å, GaO at 1.3 Å, O at 1.9 Å", "TiPtSn ends, before relaxing and in one cell of its face, in TiPtSn, TiPtSn at 2.2 Å"], "other_endings": [], "bonding": "shortest distance across 1.76 Å (Ti–O, the film's atom first); contacts within 1.17 times their covalent radii and 0.7 Å of both atoms' shortest: Ti–O 5.5 per nm² at 1.76–1.85 Å, Pt–Ga 5.5 per nm² at 2.43–2.72 Å, Sn–Ga 1.8 per nm² at 2.96 Å", "structure": {"cell_A": [[4.511, 6.091, 0.0], [-4.511, 6.091, 0.0], [0.0, 0.0, 60.48]], "symbols": "O Ga O Ga O O Ge O O Ga O Ga O O Ga O Ga O O Ge O O Ga O Ga O O Ga O Ga O O Ge O O Ga O Ga O O Ga O Ga O O Ge O O Ga O Ga O O Ga O Ga O O Ge O O Ga O Ga O O Ga O Ga O O Ge O O Ga O Ga O O Ga O Ga O O Ge O O Ga O Ga O O Ga O Ga O O Ge O O Ga O Ga O O Ga O Ga O O Ge O O Ga O Ga O Ti Pt Sn Ti Pt Sn Ti Pt Sn Ti Pt Sn Ti Pt Sn Ti Pt Sn Ti Pt Sn Ti Pt Sn Ti Pt Sn Ti Pt Sn Ti Pt Sn Ti Pt Sn Ti Pt Sn Ti Pt Sn Ti Pt Sn Ti Pt Sn Ti Pt Sn Ti Pt Sn Ti Pt Sn Ti Pt Sn Ti Pt Sn Ti Pt Sn", "substrate_atoms": 117, "positions_from_the_learned_potential_A": [[0.0, 7.39, 7.31], [0.0, 8.87, 8.33], [0.0, 10.8, 8.01], [-3.01, 5.84, 8.22], [1.5, 8.74, 9.39], [-0.0, 6.48, 10.06], [1.5, 7.49, 10.81], [-0.0, 8.53, 11.42], [1.5, 6.68, 12.47], [0.0, 9.44, 12.98], [-3.01, 4.36, 13.16], [-0.0, 6.26, 13.59], [-0.0, 8.18, 14.36], [-0.0, 12.14, 14.95], [1.5, 7.96, 15.72], [1.5, 9.86, 16.15], [-0.0, 10.87, 16.33], [-0.0, 7.54, 16.84], [-0.0, 11.74, 17.96], [-0.0, 6.77, 18.5], [1.5, 7.89, 19.04], [-3.01, 6.0, 20.16], [1.5, 8.76, 20.67], [-0.0, 9.78, 20.85], [-0.0, 11.67, 21.28], [1.5, 7.5, 22.05], [-3.01, 5.36, 22.64], [-0.0, 7.28, 23.41], [-0.0, 9.18, 23.84], [-3.01, 4.1, 24.02], [1.51, 6.83, 24.53], [-2.99, 4.94, 25.68], [-1.5, 6.12, 26.14], [0.03, 7.24, 26.68], [-0.0, 11.47, 27.94], [0.06, 8.21, 28.22], [1.51, 9.31, 28.16], [-2.92, 5.0, 28.99], [0.34, 7.39, 29.85], [-3.0, 7.39, 7.31], [1.5, 2.78, 8.33], [1.5, 4.7, 8.01], [3.01, 5.84, 8.22], [-1.5, 8.74, 9.39], [-3.01, 6.48, 10.06], [-1.5, 7.49, 10.81], [1.5, 2.44, 11.42], [-1.5, 6.68, 12.47], [1.5, 3.35, 12.98], [3.01, 4.36, 13.16], [-3.01, 6.26, 13.59], [1.5, 2.09, 14.36], [1.5, 6.04, 14.95], [-1.5, 7.96, 15.72], [-1.5, 9.86, 16.15], [1.5, 4.78, 16.33], [-3.01, 7.54, 16.84], [1.5, 5.65, 17.96], [-3.01, 6.77, 18.5], [-1.5, 7.89, 19.04], [3.01, 6.0, 20.16], [-1.5, 8.76, 20.67], [1.5, 3.68, 20.85], [1.5, 5.58, 21.28], [-1.5, 7.5, 22.05], [3.01, 5.36, 22.64], [-3.01, 7.28, 23.41], [1.5, 3.09, 23.84], [3.01, 4.1, 24.02], [-1.5, 6.85, 24.51], [2.99, 4.92, 25.71], [0.0, 12.15, 26.19], [-3.03, 7.2, 26.66], [1.48, 5.46, 27.99], [1.48, 2.01, 28.24], [-1.52, 9.09, 28.34], [3.0, 4.81, 28.92], [-3.21, 6.92, 29.68], [3.01, 7.39, 7.31], [-1.5, 2.78, 8.33], [-1.5, 4.7, 8.01], [0.0, 5.84, 8.22], [0.0, 2.65, 9.39], [3.01, 6.48, 10.06], [-0.0, 1.4, 10.81], [-1.5, 2.44, 11.42], [0.0, 0.59, 12.47], [-1.5, 3.35, 12.98], [-0.0, 4.36, 13.16], [3.01, 6.26, 13.59], [-1.5, 2.09, 14.36], [-1.5, 6.04, 14.95], [-0.0, 1.87, 15.72], [-0.0, 3.77, 16.15], [-1.5, 4.78, 16.33], [3.01, 7.54, 16.84], [-1.5, 5.65, 17.96], [3.01, 6.77, 18.5], [-0.0, 1.8, 19.04], [0.0, 6.0, 20.16], [0.0, 2.67, 20.67], [-1.5, 3.68, 20.85], [-1.5, 5.58, 21.28], [-0.0, 1.41, 22.05], [-0.0, 5.36, 22.64], [3.01, 7.28, 23.41], [-1.5, 3.09, 23.84], [-0.0, 4.1, 24.02], [-0.01, 0.72, 24.53], [-0.0, 4.96, 25.68], [1.5, 6.1, 26.19], [3.01, 7.18, 26.73], [-1.49, 5.56, 27.9], [-1.51, 2.19, 28.18], [0.05, 3.13, 28.08], [-0.06, 4.85, 28.89], [3.11, 7.7, 29.93], [0.8, 6.23, 52.83], [-1.46, 4.8, 52.85], [0.8, 3.21, 53.17], [-1.46, 3.34, 50.86], [0.79, 1.8, 50.81], [3.05, 6.45, 50.79], [-3.72, 6.39, 48.64], [-1.46, 4.87, 48.66], [0.79, 9.47, 48.65], [-1.46, 3.35, 46.49], [0.79, 7.91, 46.49], [3.05, 6.43, 46.49], [0.79, 6.39, 44.32], [-1.46, 4.87, 44.32], [0.79, 3.38, 44.32], [-1.46, 3.35, 42.14], [0.79, 1.82, 42.14], [3.05, 6.43, 42.14], [-3.72, 6.39, 39.97], [-1.46, 4.87, 39.97], [0.79, 3.38, 39.97], [-1.46, 3.35, 37.8], [0.79, 1.82, 37.8], [3.05, 6.43, 37.8], [-3.7, 6.4, 35.63], [-1.45, 4.89, 35.59], [0.78, 3.39, 35.66], [-1.43, 3.34, 33.5], [0.76, 1.81, 33.52], [3.02, 6.4, 33.55], [-0.11, 0.91, 30.89], [-1.26, 4.79, 31.15], [0.95, 3.45, 31.47], [-3.71, 6.23, 52.83], [3.05, 4.8, 52.85], [0.8, 9.31, 53.17], [-1.46, 9.43, 50.86], [0.79, 7.89, 50.81], [-1.46, 6.45, 50.79], [0.79, 6.39, 48.64], [3.05, 4.87, 48.66], [0.79, 3.38, 48.65], [-1.46, 9.44, 46.49], [0.79, 1.82, 46.49], [-1.46, 6.43, 46.49], [-3.72, 6.39, 44.32], [3.05, 4.87, 44.32], [0.79, 9.47, 44.32], [-1.46, 9.44, 42.14], [0.79, 7.91, 42.14], [-1.46, 6.43, 42.14], [0.79, 6.39, 39.97], [3.05, 4.87, 39.97], [0.79, 9.47, 39.97], [-1.46, 9.44, 37.8], [0.79, 7.91, 37.8], [-1.46, 6.43, 37.8], [0.76, 6.41, 35.61], [3.04, 4.84, 35.67], [0.81, 9.48, 35.65], [-1.46, 9.4, 33.55], [0.78, 7.93, 33.45], [-1.52, 6.38, 33.32], [0.85, 6.45, 31.25], [3.06, 4.91, 31.35], [0.86, 9.86, 31.6]], "relaxed_positions_A": [[0.0, 7.39, 7.31], [0.0, 8.87, 8.33], [0.0, 10.8, 8.01], [-3.01, 5.84, 8.22], [1.5, 8.74, 9.39], [-0.0, 6.48, 10.06], [1.5, 7.49, 10.81], [-0.0, 8.53, 11.42], [1.5, 6.68, 12.47], [0.0, 9.44, 12.98], [-3.01, 4.36, 13.16], [0.0, 6.26, 13.59], [0.0, 8.18, 14.36], [0.0, 12.14, 14.95], [1.5, 7.96, 15.72], [1.5, 9.86, 16.15], [0.0, 10.87, 16.33], [0.0, 7.54, 16.84], [0.0, 11.74, 17.96], [0.0, 6.77, 18.5], [1.5, 7.89, 19.04], [-3.01, 6.0, 20.16], [1.5, 8.76, 20.67], [0.0, 9.78, 20.85], [0.0, 11.67, 21.28], [1.5, 7.5, 22.05], [-3.01, 5.36, 22.64], [0.0, 7.28, 23.41], [0.0, 9.18, 23.84], [-3.01, 4.1, 24.02], [1.51, 6.84, 24.51], [-2.99, 4.96, 25.65], [-1.51, 6.14, 26.15], [0.03, 7.26, 26.66], [0.01, 11.5, 27.92], [0.04, 8.26, 28.2], [1.5, 9.35, 28.11], [-2.9, 5.03, 29.03], [0.27, 7.56, 29.9], [-3.0, 7.39, 7.31], [1.5, 2.78, 8.33], [1.5, 4.7, 8.01], [3.01, 5.84, 8.22], [-1.5, 8.74, 9.39], [-3.01, 6.48, 10.06], [-1.5, 7.49, 10.81], [1.5, 2.44, 11.42], [-1.5, 6.68, 12.47], [1.5, 3.35, 12.98], [3.01, 4.36, 13.16], [-3.01, 6.26, 13.59], [1.5, 2.09, 14.36], [1.5, 6.04, 14.95], [-1.5, 7.96, 15.72], [-1.5, 9.86, 16.15], [1.5, 4.78, 16.33], [-3.01, 7.54, 16.84], [1.5, 5.65, 17.96], [-3.01, 6.77, 18.5], [-1.5, 7.89, 19.04], [3.01, 6.0, 20.16], [-1.5, 8.76, 20.67], [1.5, 3.68, 20.85], [1.5, 5.58, 21.28], [-1.5, 7.5, 22.05], [3.01, 5.36, 22.64], [-3.01, 7.28, 23.41], [1.5, 3.09, 23.84], [3.01, 4.1, 24.02], [-1.5, 6.87, 24.5], [2.99, 4.95, 25.68], [-0.0, 12.17, 26.19], [-3.04, 7.22, 26.63], [1.48, 5.49, 27.97], [1.47, 2.04, 28.21], [-1.55, 9.14, 28.23], [3.0, 4.85, 28.9], [-3.27, 6.98, 29.67], [3.01, 7.39, 7.31], [-1.5, 2.78, 8.33], [-1.5, 4.7, 8.01], [0.0, 5.84, 8.22], [0.0, 2.65, 9.39], [3.01, 6.48, 10.06], [-0.0, 1.4, 10.81], [-1.5, 2.44, 11.42], [0.0, 0.59, 12.47], [-1.5, 3.35, 12.98], [0.0, 4.36, 13.16], [3.01, 6.26, 13.59], [-1.5, 2.09, 14.36], [-1.5, 6.04, 14.95], [0.0, 1.87, 15.72], [0.0, 3.77, 16.15], [-1.5, 4.78, 16.33], [3.01, 7.54, 16.84], [-1.5, 5.65, 17.96], [3.01, 6.77, 18.5], [0.0, 1.8, 19.04], [0.0, 6.0, 20.16], [0.0, 2.67, 20.67], [-1.5, 3.68, 20.85], [-1.5, 5.58, 21.28], [0.0, 1.41, 22.05], [0.0, 5.36, 22.64], [3.01, 7.28, 23.41], [-1.5, 3.09, 23.84], [0.0, 4.1, 24.02], [-0.01, 0.73, 24.5], [-0.01, 4.98, 25.66], [1.49, 6.12, 26.19], [3.0, 7.2, 26.69], [-1.49, 5.59, 27.88], [-1.54, 2.23, 28.15], [0.03, 3.15, 28.08], [-0.07, 4.88, 28.89], [2.98, 7.59, 29.84], [0.88, 6.07, 52.82], [-1.38, 4.63, 52.83], [0.88, 3.05, 53.16], [-1.38, 3.18, 50.85], [0.88, 1.64, 50.79], [3.13, 6.29, 50.77], [-3.63, 6.23, 48.63], [-1.38, 4.7, 48.64], [0.88, 9.31, 48.64], [-1.38, 3.18, 46.48], [0.88, 7.75, 46.48], [3.13, 6.26, 46.48], [0.88, 6.23, 44.3], [-1.38, 4.7, 44.3], [0.88, 3.22, 44.3], [-1.38, 3.18, 42.13], [0.88, 1.66, 42.13], [3.13, 6.26, 42.13], [-3.63, 6.23, 39.96], [-1.38, 4.7, 39.96], [0.88, 3.22, 39.96], [-1.38, 3.18, 37.78], [0.88, 1.66, 37.78], [3.13, 6.26, 37.78], [-3.61, 6.23, 35.62], [-1.38, 4.73, 35.58], [0.87, 3.24, 35.65], [-1.37, 3.15, 33.43], [0.84, 1.67, 33.53], [3.12, 6.26, 33.53], [-0.19, 0.93, 30.83], [-1.2, 4.68, 31.12], [1.02, 3.39, 31.58], [-3.63, 6.07, 52.82], [3.14, 4.63, 52.83], [0.88, 9.14, 53.16], [-1.38, 9.27, 50.85], [0.88, 7.73, 50.79], [-1.38, 6.29, 50.77], [0.88, 6.23, 48.63], [3.13, 4.7, 48.64], [0.88, 3.22, 48.64], [-1.38, 9.28, 46.48], [0.88, 1.66, 46.48], [-1.38, 6.26, 46.48], [-3.63, 6.23, 44.3], [3.13, 4.7, 44.3], [0.88, 9.31, 44.3], [-1.38, 9.28, 42.13], [0.88, 7.75, 42.13], [-1.38, 6.26, 42.13], [0.88, 6.23, 39.96], [3.13, 4.7, 39.96], [0.88, 9.31, 39.96], [-1.38, 9.28, 37.78], [0.88, 7.75, 37.78], [-1.38, 6.26, 37.78], [0.85, 6.24, 35.6], [3.13, 4.68, 35.65], [0.89, 9.31, 35.63], [-1.36, 9.22, 33.5], [0.87, 7.77, 33.42], [-1.43, 6.24, 33.31], [0.89, 6.45, 31.15], [3.13, 4.8, 31.32], [0.91, 9.67, 31.51]], "largest_force_eV_per_A": 0.066}, "notes_on_the_results": {"warnings": ["Alone, the slab of TiPtSn has states deep in its gap, as a face that isn't fully reconstructed does. Its bare levels, the dipole and the work may therefore be far from a real surface's, and so may the line-up where the crystals hardly bond.", "The joined cell has rearranged, moving an atom of Ti in TiPtSn by 1.4 Å, and another search could end elsewhere.", "The crystals have begun to react or mix, and the values include that. These atoms have lost at least half of their shortest bonds to their own crystal, and are bonded to the other: 2 O of Ga₄GeO₈ (from Ga to Ti)."]}, "run_times": ["structure search with the learned potential PET-MAD and D3 (183 atoms): 366 s on 16 vCPUs (AMD EPYC).", "r²SCAN+rVV10 potentials and edges of a bulk crystal in our DFT code, 2 runs (3 to 13 atoms): 5 to 10 s each on 16 vCPUs (AMD EPYC, Intel Xeon).", "HSE06 band edges of a bulk crystal in our DFT code, 2 runs (3 to 13 atoms): 8 to 13 s each on 16 vCPUs (AMD EPYC, Intel Xeon).", "r²SCAN+rVV10 relaxation of a slab in our DFT code, 3 runs (66 to 183 atoms): 61 to 654 s each on 16 vCPUs (AMD EPYC).", "r²SCAN+rVV10 single point of a slab in our DFT code (183 atoms): 467 s on 60 vCPUs (AMD EPYC).", "r²SCAN+rVV10 single point of a slab in our DFT code, 2 runs (66 to 117 atoms): 41 to 101 s each on 16 vCPUs (AMD EPYC)."]}